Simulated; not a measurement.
{"material": "Pbca ZnAs(001) on Pnna BiTaO₄(010)", "family": "junctions of semiconductors and insulators", "design": {"substrate": "BiTaO4", "film": "ZnAs", "fit": 1}, "method": "One abrupt interface between two stoichiometric slabs in vacuum, at 0 K, with the film strained to the substrate. Indices are on the axes of each space group's standard setting. Each crystal was relaxed beforehand in r²SCAN+rVV10 in VASP. The learned potential PET-MAD ranked its faces and endings, and with D3 chose the arrangement, and but for magnetic metals and some other magnets set the film's thinning and inner displacements and each slab's far face, which DFT holds as they are. r²SCAN+rVV10 in our DFT code (PAW, 480 eV, dipole correction) relaxed up to 6 Å on each side of the interface, and the same atoms of each slab alone, for up to three pairs of endings. The values are those of the pair with the highest work of separation less the cost of its two cuts, which is the potential's less what the bare slabs gain in DFT. Band edges are those of the unstrained bulk crystals in HSE06, plus any spin–orbit shift, lined up by the atoms' potentials in each slab's middle, and followed to the interface along any field there. The spin–orbit shifts of BiTaO₄ are HSE06's own, on that build. They're how far the whole zone's edges move, against the mean potential, when the coupling is turned on. The spin–orbit shifts of ZnAs are from r²SCAN in VASP.", "check_against_measurements": {"summary": "The valence offsets were compared with published measurements on 103 pairs, whatever face was measured, and the conduction offsets on 40, many of them derived from measured gaps. They were 0.91 and 0.93 eV off (root mean square). Half of the valence offsets were within 0.38 eV, but 19 missed by over 1 eV, and the worst by 3.9 eV. Sorted afterwards, those with a face that is said to be made neutral by a partly filled plane, or with a warning of a field, did no better than predicting no change, and those with a gap of over 6 eV were about 1.2 eV off. The work and the dipole are unchecked. About a fifth of the library was added after this comparison: most of its magnets, ordered alloys and semimetals, every crystal of over 24 atoms, and those with Pr, Nd or a noble gas.", "properties": {"valence offset": {"bar": "missed, with a mean error in a change of 0.92 eV, against a bar of 0.35 and 1.76 for predicting no change", "least_change_taken_as_resolved": "0.95 eV"}, "conduction offset": {"bar": "missed, with a mean error in a change of 0.70 eV, against a bar of 0.35 and 1.42 for predicting no change", "least_change_taken_as_resolved": "0.95 eV"}}}, "warnings": ["Nothing tests how far the two crystals would react in time, or whether this interface could be grown. Other faces, endings or oxygen contents can give very different values."], "caution": "Some of these results are doubtful; see the notes after them.", "substrate": {"formula": "BiTaO4", "space_group": "Pnna", "lattice_lengths_A": [5.634, 11.756, 4.963], "face": "(010)", "cells_in_the_ending": 1, "outer_planes_before_relaxing": "Bi, O₂ at 1.1 Å, O₂ at 2.3 Å, Ta₂ at 2.9 Å (the cut goes through a plane of Bi₂, and leaves it partly filled, with Bi)", "on_the_relaxed_bare_face": "each element's outermost atom lies at a depth of 0.0 Å for Bi, 0.4 Å for O and 2.2 Å for Ta", "hse06_gap_eV": 4.14, "r2scan_rvv10_gap_without_spin_orbit_coupling_eV": 3.47, "spin_orbit_coupling_included": true, "bare_ionisation_energy_eV": 5.97, "bare_electron_affinity_eV": 1.83}, "film": {"formula": "ZnAs", "space_group": "Pbca", "lattice_lengths_A": [5.661, 7.215, 7.531], "face": "(001)", "cells_in_the_ending": 1, "outer_planes_before_relaxing": "Zn₂As₂, Zn₂As₂ at 1.9 Å", "on_the_relaxed_bare_face": "each element's outermost atom lies at a depth of 0.0 Å for As and 0.6 Å for Zn", "note": "The lattice lengths are the unstrained crystal's, and the bare levels the strained film's.", "hse06_gap_eV": 0.91, "r2scan_rvv10_gap_without_spin_orbit_coupling_eV": 0.78, "spin_orbit_coupling_included": true, "bare_ionisation_energy_eV": 4.86, "bare_electron_affinity_eV": 3.95}, "fit": "2 cells of ZnAs(001) on 3 of BiTaO₄(010), with [100] along [100], in 83.9 Å² and 240 atoms; the film is strained by +3.2% and −0.5% in the plane and −0.7% along its normal", "values": {"valence_offset_eV": 1.6, "conduction_offset_eV": -1.62, "work_of_separation_J_per_m2": 0.3, "shortest_distance_across_A": 3.01, "interface_dipole_eV": 0.5, "alignment": "straddling (type I), with the lower conduction edge in ZnAs and the higher valence edge in ZnAs"}, "standard_errors": {}, "definitions": {"valence_offset_eV": "The film's valence edge less the substrate's.", "conduction_offset_eV": "The film's conduction edge less the substrate's.", "work_of_separation_J_per_m2": "The energy to part the interface into two relaxed slabs, with the film still strained.", "shortest_distance_across_A": "The shortest distance between an atom of the substrate and one of the film.", "interface_dipole_eV": "How far joining raises the film's levels against the substrate's, from where a common vacuum level puts them."}, "search": ["the learned potential PET-MAD, with D3's dispersion, relaxed 32 placings, and has a work of separation of 0.32 J/m² for this one", "BiTaO₄ ends, before relaxing and in one cell of its face, in Bi, O₂ at 1.1 Å, O₂ at 2.3 Å, Ta₂ at 2.9 Å (the cut goes through a plane of Bi₂, and leaves it partly filled, with Bi)", "ZnAs ends, before relaxing and in one cell of its face, in Zn₂As₂, Zn₂As₂ at 1.9 Å"], "other_endings": [], "bonding": "shortest distance across 3.01 Å (As–O, the film's atom first); contacts within 1.17 times their covalent radii and 0.7 Å of both atoms' shortest: none", "structure": {"cell_A": [[0.0, 5.634, 0.0], [-14.889, 0.0, 0.0], [0.0, 0.0, 60.48]], "symbols": "Bi O O O O Ta Ta O O O O Bi Bi O O O O Ta Ta O O O O Bi Bi O O O O Ta Ta O O O O Bi Bi O O O O Ta Ta O O O O Bi Bi O O O O Ta Ta O O O O Bi Bi O O O O Ta Ta O O O O Bi Bi O O O O Ta Ta O O O O Bi Bi O O O O Ta Ta O O O O Bi Bi O O O O Ta Ta O O O O Bi Bi O O O O Ta Ta O O O O Bi Bi O O O O Ta Ta O O O O Bi Bi O O O O Ta Ta O O O O Bi Zn Zn As As As As Zn Zn Zn Zn As As As As Zn Zn Zn Zn As As As As Zn Zn Zn Zn As As As As Zn Zn Zn Zn As As As As Zn Zn Zn Zn As As As As Zn Zn Zn Zn As As As As Zn Zn Zn Zn As As As As Zn Zn Zn Zn As As As As Zn Zn Zn Zn As As As As Zn Zn Zn Zn As As As As Zn Zn Zn Zn As As As As Zn Zn", "substrate_atoms": 144, "positions_from_the_learned_potential_A": [[-6.35, 4.12, 7.64], [-9.62, 5.0, 8.37], [-5.57, 2.3, 8.23], [-7.48, 0.7, 9.47], [-7.35, 3.68, 9.45], [-6.22, 1.94, 10.03], [-8.79, 4.87, 10.11], [-9.95, 0.69, 10.79], [-4.91, 3.45, 10.74], [-7.91, 5.13, 11.89], [-7.05, 2.34, 11.79], [-6.32, 4.23, 12.99], [-8.57, 1.41, 12.99], [-7.01, 0.49, 14.13], [-7.88, 3.31, 14.13], [-5.0, 4.84, 15.28], [-9.89, 2.02, 15.28], [-8.69, 3.58, 15.93], [-6.2, 0.76, 15.93], [-7.41, 4.84, 16.57], [-7.48, 2.02, 16.57], [-5.4, 0.49, 17.73], [-9.49, 3.31, 17.73], [-6.08, 4.23, 18.87], [-8.8, 1.41, 18.87], [-9.49, 5.14, 20.01], [-5.4, 2.33, 20.01], [-7.48, 0.79, 21.16], [-7.41, 3.61, 21.16], [-6.2, 2.05, 21.81], [-8.69, 4.87, 21.81], [-9.89, 0.79, 22.45], [-5.0, 3.61, 22.45], [-7.88, 5.14, 23.6], [-7.01, 2.33, 23.6], [-6.32, 4.23, 24.75], [-8.57, 1.41, 24.75], [-7.0, 0.48, 25.86], [-7.85, 3.31, 25.93], [-5.16, 4.66, 27.05], [-9.81, 1.93, 26.97], [-8.68, 3.61, 27.74], [-6.09, 0.67, 27.65], [-7.65, 5.06, 28.35], [-7.39, 2.04, 28.26], [-5.33, 0.45, 29.38], [-9.35, 3.1, 29.44], [-8.48, 1.27, 29.99], [-1.39, 4.12, 7.64], [-4.66, 5.0, 8.37], [-0.61, 2.3, 8.23], [-2.52, 0.7, 9.47], [-2.39, 3.68, 9.45], [-1.25, 1.94, 10.03], [-3.83, 4.87, 10.11], [-4.99, 0.69, 10.79], [-14.83, 3.45, 10.74], [-2.94, 5.13, 11.89], [-2.09, 2.34, 11.79], [-1.36, 4.23, 12.99], [-3.6, 1.41, 12.99], [-2.04, 0.49, 14.13], [-2.92, 3.31, 14.13], [-0.04, 4.84, 15.28], [-4.93, 2.02, 15.28], [-3.72, 3.58, 15.93], [-1.24, 0.76, 15.93], [-2.45, 4.84, 16.57], [-2.52, 2.02, 16.57], [-0.44, 0.49, 17.73], [-4.52, 3.31, 17.73], [-1.12, 4.23, 18.87], [-3.84, 1.41, 18.87], [-4.52, 5.14, 20.01], [-0.44, 2.33, 20.01], [-2.52, 0.79, 21.16], [-2.45, 3.61, 21.16], [-1.24, 2.05, 21.81], [-3.72, 4.87, 21.81], [-4.93, 0.79, 22.45], [-0.04, 3.61, 22.45], [-2.92, 5.14, 23.6], [-2.04, 2.33, 23.6], [-1.36, 4.23, 24.75], [-3.6, 1.41, 24.75], [-2.02, 0.48, 25.86], [-2.88, 3.31, 25.95], [-0.19, 4.64, 27.05], [-4.85, 1.93, 27.0], [-3.74, 3.57, 27.77], [-1.11, 0.66, 27.64], [-2.69, 5.04, 28.37], [-2.41, 2.0, 28.26], [-0.37, 0.44, 29.42], [-4.32, 3.05, 29.5], [-3.45, 1.14, 29.95], [-11.31, 4.12, 7.64], [-14.59, 5.0, 8.37], [-10.54, 2.3, 8.23], [-12.44, 0.7, 9.47], [-12.31, 3.68, 9.45], [-11.18, 1.94, 10.03], [-13.75, 4.87, 10.11], [-0.02, 0.69, 10.79], [-9.87, 3.45, 10.74], [-12.87, 5.13, 11.89], [-12.02, 2.34, 11.79], [-11.29, 4.23, 12.99], [-13.53, 1.41, 12.99], [-11.97, 0.49, 14.13], [-12.85, 3.31, 14.13], [-9.96, 4.84, 15.28], [-14.85, 2.02, 15.28], [-13.65, 3.58, 15.93], [-11.17, 0.76, 15.93], [-12.37, 4.84, 16.57], [-12.44, 2.02, 16.57], [-10.36, 0.49, 17.73], [-14.45, 3.31, 17.73], [-11.05, 4.23, 18.87], [-13.77, 1.41, 18.87], [-14.45, 5.14, 20.01], [-10.36, 2.33, 20.01], [-12.44, 0.79, 21.16], [-12.37, 3.61, 21.16], [-11.17, 2.05, 21.81], [-13.65, 4.87, 21.81], [-14.85, 0.79, 22.45], [-9.96, 3.61, 22.45], [-12.85, 5.14, 23.6], [-11.97, 2.33, 23.6], [-11.29, 4.23, 24.75], [-13.53, 1.41, 24.75], [-11.97, 0.48, 25.86], [-12.81, 3.32, 25.95], [-10.13, 4.67, 27.03], [-14.75, 1.91, 27.03], [-13.64, 3.59, 27.78], [-11.04, 0.69, 27.63], [-12.65, 5.09, 28.4], [-12.32, 2.04, 28.26], [-10.29, 0.47, 29.39], [-14.27, 3.07, 29.5], [-13.4, 1.16, 29.95], [-4.2, 5.18, 52.27], [-0.48, 2.13, 52.27], [-1.97, 0.2, 52.83], [-13.14, 1.48, 52.84], [-0.98, 4.32, 51.2], [-4.71, 3.0, 51.2], [-13.75, 5.49, 50.91], [-2.59, 1.83, 50.91], [-13.6, 2.49, 49.22], [-2.44, 4.83, 49.22], [-1.0, 1.46, 48.98], [-4.73, 0.22, 48.98], [-2.07, 3.02, 47.46], [-13.24, 4.29, 47.45], [-4.37, 2.06, 47.24], [-0.65, 5.25, 47.24], [-4.36, 4.88, 45.47], [-0.65, 2.44, 45.47], [-2.07, 0.21, 45.26], [-13.24, 1.48, 45.26], [-0.99, 4.29, 43.72], [-4.71, 3.02, 43.72], [-13.59, 5.25, 43.5], [-2.41, 2.06, 43.5], [-13.59, 2.43, 41.73], [-2.42, 4.87, 41.74], [-0.99, 1.47, 41.51], [-4.71, 0.2, 41.51], [-2.07, 3.02, 39.98], [-13.24, 4.29, 39.97], [-4.37, 2.06, 39.76], [-0.65, 5.25, 39.76], [-4.36, 4.88, 37.99], [-0.65, 2.44, 37.99], [-2.07, 0.21, 37.78], [-13.24, 1.48, 37.78], [-1.0, 4.28, 36.24], [-4.71, 3.04, 36.26], [-13.61, 5.31, 36.01], [-2.42, 2.0, 36.0], [-13.77, 2.68, 34.29], [-2.57, 4.67, 34.32], [-0.99, 1.49, 33.98], [-4.7, 0.19, 34.06], [-2.01, 3.04, 32.39], [-13.13, 4.29, 32.36], [-4.24, 2.42, 33.06], [-0.5, 4.96, 32.82], [-11.64, 5.18, 52.27], [-7.92, 2.13, 52.27], [-9.42, 0.2, 52.83], [-5.69, 1.48, 52.84], [-8.43, 4.32, 51.2], [-12.15, 3.0, 51.2], [-6.31, 5.49, 50.91], [-10.03, 1.83, 50.91], [-6.16, 2.49, 49.22], [-9.88, 4.83, 49.22], [-8.44, 1.46, 48.98], [-12.17, 0.22, 48.98], [-9.52, 3.02, 47.46], [-5.8, 4.29, 47.45], [-11.81, 2.06, 47.24], [-8.1, 5.25, 47.24], [-11.81, 4.88, 45.47], [-8.09, 2.44, 45.47], [-9.51, 0.21, 45.26], [-5.8, 1.48, 45.26], [-8.43, 4.29, 43.72], [-12.15, 3.02, 43.72], [-6.14, 5.25, 43.5], [-9.85, 2.06, 43.5], [-6.14, 2.43, 41.73], [-9.86, 4.87, 41.74], [-8.44, 1.47, 41.51], [-12.16, 0.2, 41.51], [-9.52, 3.02, 39.98], [-5.8, 4.29, 39.97], [-11.81, 2.06, 39.76], [-8.1, 5.25, 39.76], [-11.81, 4.88, 37.99], [-8.09, 2.44, 37.99], [-9.51, 0.21, 37.78], [-5.8, 1.48, 37.78], [-8.44, 4.27, 36.26], [-12.19, 3.04, 36.24], [-6.16, 5.32, 36.02], [-9.91, 2.02, 36.04], [-6.35, 2.77, 34.36], [-10.02, 4.69, 34.36], [-8.41, 1.48, 34.13], [-12.16, 0.17, 34.03], [-9.41, 2.99, 32.52], [-5.68, 4.33, 32.39], [-11.66, 2.34, 32.93], [-7.91, 4.96, 32.95]], "relaxed_positions_A": [[-6.35, 4.12, 7.64], [-9.62, 5.0, 8.37], [-5.57, 2.3, 8.23], [-7.48, 0.7, 9.47], [-7.35, 3.68, 9.45], [-6.22, 1.94, 10.03], [-8.79, 4.87, 10.11], [-9.95, 0.69, 10.79], [-4.91, 3.45, 10.74], [-7.91, 5.13, 11.89], [-7.05, 2.34, 11.79], [-6.32, 4.23, 12.99], [-8.57, 1.41, 12.99], [-7.01, 0.49, 14.13], [-7.88, 3.31, 14.13], [-5.0, 4.84, 15.28], [-9.89, 2.02, 15.28], [-8.69, 3.58, 15.93], [-6.2, 0.76, 15.93], [-7.41, 4.84, 16.57], [-7.48, 2.02, 16.57], [-5.4, 0.49, 17.73], [-9.49, 3.31, 17.73], [-6.08, 4.23, 18.87], [-8.8, 1.41, 18.87], [-9.49, 5.14, 20.01], [-5.4, 2.33, 20.01], [-7.48, 0.79, 21.16], [-7.41, 3.61, 21.16], [-6.2, 2.05, 21.81], [-8.69, 4.87, 21.81], [-9.89, 0.79, 22.45], [-5.0, 3.61, 22.45], [-7.88, 5.14, 23.6], [-7.01, 2.33, 23.6], [-6.32, 4.23, 24.75], [-8.57, 1.41, 24.75], [-6.99, 0.48, 25.86], [-7.85, 3.3, 25.95], [-5.17, 4.62, 27.07], [-9.8, 1.9, 27.01], [-8.69, 3.58, 27.75], [-6.09, 0.64, 27.64], [-7.69, 5.08, 28.37], [-7.37, 2.03, 28.27], [-5.37, 0.44, 29.41], [-9.32, 3.07, 29.46], [-8.46, 1.18, 29.96], [-1.39, 4.12, 7.64], [-4.66, 5.0, 8.37], [-0.61, 2.3, 8.23], [-2.52, 0.7, 9.47], [-2.39, 3.68, 9.45], [-1.25, 1.94, 10.03], [-3.83, 4.87, 10.11], [-4.99, 0.69, 10.79], [-14.83, 3.45, 10.74], [-2.94, 5.13, 11.89], [-2.09, 2.34, 11.79], [-1.36, 4.23, 12.99], [-3.6, 1.41, 12.99], [-2.04, 0.49, 14.13], [-2.92, 3.31, 14.13], [-0.04, 4.84, 15.28], [-4.93, 2.02, 15.28], [-3.72, 3.58, 15.93], [-1.24, 0.76, 15.93], [-2.45, 4.84, 16.57], [-2.52, 2.02, 16.57], [-0.44, 0.49, 17.73], [-4.52, 3.31, 17.73], [-1.12, 4.23, 18.87], [-3.84, 1.41, 18.87], [-4.52, 5.14, 20.01], [-0.44, 2.33, 20.01], [-2.52, 0.79, 21.16], [-2.45, 3.61, 21.16], [-1.24, 2.05, 21.81], [-3.72, 4.87, 21.81], [-4.93, 0.79, 22.45], [-0.04, 3.61, 22.45], [-2.92, 5.14, 23.6], [-2.04, 2.33, 23.6], [-1.36, 4.23, 24.75], [-3.6, 1.41, 24.75], [-2.02, 0.49, 25.87], [-2.88, 3.3, 25.97], [-0.21, 4.61, 27.06], [-4.83, 1.89, 27.03], [-3.73, 3.54, 27.79], [-1.11, 0.64, 27.64], [-2.72, 5.05, 28.38], [-2.39, 1.99, 28.28], [-0.39, 0.43, 29.45], [-4.3, 3.02, 29.53], [-3.46, 1.07, 29.94], [-11.31, 4.12, 7.64], [-14.59, 5.0, 8.37], [-10.54, 2.3, 8.23], [-12.44, 0.7, 9.47], [-12.31, 3.68, 9.45], [-11.18, 1.94, 10.03], [-13.75, 4.87, 10.11], [-0.02, 0.69, 10.79], [-9.87, 3.45, 10.74], [-12.87, 5.13, 11.89], [-12.02, 2.34, 11.79], [-11.29, 4.23, 12.99], [-13.53, 1.41, 12.99], [-11.97, 0.49, 14.13], [-12.85, 3.31, 14.13], [-9.96, 4.84, 15.28], [-14.85, 2.02, 15.28], [-13.65, 3.58, 15.93], [-11.17, 0.76, 15.93], [-12.37, 4.84, 16.57], [-12.44, 2.02, 16.57], [-10.36, 0.49, 17.73], [-14.45, 3.31, 17.73], [-11.05, 4.23, 18.87], [-13.77, 1.41, 18.87], [-14.45, 5.14, 20.01], [-10.36, 2.33, 20.01], [-12.44, 0.79, 21.16], [-12.37, 3.61, 21.16], [-11.17, 2.05, 21.81], [-13.65, 4.87, 21.81], [-14.85, 0.79, 22.45], [-9.96, 3.61, 22.45], [-12.85, 5.14, 23.6], [-11.97, 2.33, 23.6], [-11.29, 4.23, 24.75], [-13.53, 1.41, 24.75], [-11.96, 0.48, 25.87], [-12.81, 3.31, 25.97], [-10.14, 4.64, 27.04], [-14.74, 1.88, 27.06], [-13.64, 3.57, 27.79], [-11.04, 0.67, 27.64], [-12.66, 5.1, 28.4], [-12.31, 2.04, 28.28], [-10.31, 0.44, 29.41], [-14.26, 3.07, 29.51], [-13.4, 1.15, 29.96], [-4.21, 5.21, 52.26], [-0.49, 2.16, 52.25], [-1.99, 0.23, 52.82], [-13.15, 1.51, 52.82], [-1.0, 4.35, 51.18], [-4.72, 3.03, 51.18], [-13.77, 5.52, 50.9], [-2.6, 1.86, 50.89], [-13.61, 2.52, 49.2], [-2.45, 4.86, 49.21], [-1.01, 1.49, 48.97], [-4.74, 0.25, 48.96], [-2.09, 3.05, 47.44], [-13.25, 4.32, 47.44], [-4.38, 2.09, 47.22], [-0.67, 5.28, 47.22], [-4.38, 4.91, 45.45], [-0.66, 2.47, 45.46], [-2.08, 0.24, 45.24], [-13.25, 1.5, 45.24], [-1.0, 4.32, 43.71], [-4.72, 3.05, 43.7], [-13.6, 5.28, 43.48], [-2.42, 2.09, 43.48], [-13.6, 2.46, 41.71], [-2.43, 4.9, 41.72], [-1.01, 1.5, 41.5], [-4.73, 0.23, 41.5], [-2.09, 3.05, 39.96], [-13.25, 4.32, 39.96], [-4.38, 2.09, 39.74], [-0.67, 5.28, 39.74], [-4.38, 4.91, 37.97], [-0.66, 2.47, 37.98], [-2.08, 0.24, 37.76], [-13.25, 1.5, 37.76], [-0.99, 4.31, 36.23], [-4.7, 3.07, 36.25], [-13.61, 5.35, 35.98], [-2.42, 2.02, 35.96], [-13.78, 2.72, 34.29], [-2.57, 4.72, 34.28], [-0.99, 1.52, 33.95], [-4.72, 0.24, 34.01], [-2.02, 3.08, 32.36], [-13.14, 4.3, 32.35], [-4.25, 2.47, 33.01], [-0.51, 5.0, 32.76], [-11.66, 5.21, 52.26], [-7.93, 2.16, 52.25], [-9.43, 0.23, 52.82], [-5.71, 1.51, 52.82], [-8.44, 4.35, 51.18], [-12.16, 3.03, 51.18], [-6.32, 5.52, 50.9], [-10.05, 1.86, 50.89], [-6.17, 2.52, 49.2], [-9.9, 4.86, 49.21], [-8.46, 1.49, 48.97], [-12.18, 0.25, 48.96], [-9.53, 3.05, 47.44], [-5.81, 4.32, 47.44], [-11.83, 2.09, 47.22], [-8.11, 5.28, 47.22], [-11.82, 4.91, 45.45], [-8.11, 2.47, 45.46], [-9.53, 0.24, 45.24], [-5.81, 1.5, 45.24], [-8.45, 4.32, 43.71], [-12.17, 3.05, 43.7], [-6.15, 5.28, 43.48], [-9.87, 2.09, 43.48], [-6.16, 2.46, 41.71], [-9.87, 4.9, 41.72], [-8.45, 1.5, 41.5], [-12.17, 0.23, 41.5], [-9.53, 3.05, 39.96], [-5.81, 4.32, 39.96], [-11.83, 2.09, 39.74], [-8.11, 5.28, 39.74], [-11.82, 4.91, 37.97], [-8.11, 2.47, 37.98], [-9.53, 0.24, 37.76], [-5.81, 1.5, 37.76], [-8.42, 4.31, 36.26], [-12.17, 3.07, 36.24], [-6.14, 5.36, 35.97], [-9.91, 2.03, 36.01], [-6.36, 2.79, 34.33], [-10.07, 4.66, 34.36], [-8.44, 1.52, 34.09], [-12.18, 0.19, 34.01], [-9.44, 3.05, 32.47], [-5.72, 4.36, 32.35], [-11.67, 2.35, 32.9], [-7.93, 4.99, 32.98]], "largest_force_eV_per_A": 0.067}, "notes_on_the_results": {"warnings": ["BiTaO₄'s bare levels, and so the dipole, are those of its partly filled plane, and may be far from a real surface's. So may the line-up, where the crystals hardly bond.", "The comparison with measurements had no search of the whole zone, and took every spin–orbit shift from r²SCAN, so it doesn't test how the edges of BiTaO₄ and ZnAs are found here."]}, "run_times": ["structure search with the learned potential PET-MAD and D3 (240 atoms): 587 s on 16 vCPUs (AMD EPYC).", "r²SCAN+rVV10 potentials and edges of a bulk crystal in our DFT code, 2 runs (16 to 24 atoms): 6 to 7 s each on 16 vCPUs (AMD EPYC).", "HSE06 band edges of a bulk crystal in our DFT code (24 atoms): 16 s on 60 vCPUs (AMD EPYC).", "HSE06 band edges of a bulk crystal in our DFT code (16 atoms): 13 s on 16 vCPUs (AMD EPYC).", "r²SCAN+rVV10 relaxation of a slab in our DFT code, 3 runs (96 to 240 atoms): 201 to 4,169 s each on 16 vCPUs (Intel Xeon).", "r²SCAN+rVV10 single point of a slab in our DFT code, 3 runs (96 to 240 atoms): 81 to 478 s each on 16 vCPUs (AMD EPYC, Intel Xeon).", "HSE06 band edges of BiTaO₄, at listed points and over the zone, in our DFT code (24 atoms): 24 s on 16 vCPUs (AMD EPYC).", "HSE06 band edges of BiTaO₄ over the zone, without and with spin–orbit coupling, each started from r²SCAN, in our DFT code (24 atoms): 418 s on 16 vCPUs (Intel Xeon).", "HSE06 band edges of ZnAs, at listed points and over the zone, in our DFT code (16 atoms): 15 s on 16 vCPUs (AMD EPYC)."]}